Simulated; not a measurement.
{"title": "I dissolved in θ-TaN, between its sites and at its vacancies", "series": ["I in conducting nitrides, at vacancies", "I in conducting nitrides, between the sites", "Light impurities in θ-TaN, at N vacancies", "Light impurities in θ-TaN, at Ta vacancies", "Light impurities in θ-TaN, between the sites"], "method": "Plane-wave PAW DFT in VASP 6.6.1, in a neutral periodic cell of the ideal crystal, of fixed size, with no spin–orbit coupling. The supercells have no spin, though PBEsol tested the guest's main structures for a moment. The learned potentials PET-OMat-S 1.0 and PET-MAD-S 1.6 proposed structures and shaped the optimiser's steps, and give none of the values. r²SCAN relaxed them with quicker settings: a coarse 2×2×2 k-mesh, a smearing of 0.2 eV, a cutoff of 400 eV, and softer PAW datasets, some with fewer semicore shells. Those also gave the guest's force constants, by central differences with the host held still. Its final energies are single points at 500 eV, with the recommended or harder datasets, on a 5×5×5 mesh in the coarse mesh's density (Harris's energy), extrapolated from a smearing of 0.1 eV to none. For those each structure was given any symmetry that it had within 0.1 Å, and stretched to those datasets' lattice, which was relaxed at 800 eV. r²SCAN+rVV10, PBEsol and RPBE gave single points at those structures on the coarse mesh, stretched to each one's own lattice (for r²SCAN+rVV10 only to first order, by the pressure), and take r²SCAN's correction for the mesh and its force constants. Each relaxed its own gases and elements.", "search": "Each potential relaxed the guest from starts all over the crystal and within 2.8 Å of each vacancy, and shook the lowest forms. Forms with a neighbour of another element in the vacancy, and the guest at that neighbour's site, were also sought. r²SCAN screened the unlike low ones by single points, and relaxed the likeliest. A lower form can be missed, and the guest meets no other defect or guest. Twenty random cases were searched again, harder and from another seed but with the same potentials. They gave no lower interstitial, and one trap that was 0.04 eV lower. ", "definitions": "A solution energy is that of putting one guest atom in the crystal, in the lowest form found, and is positive where that costs energy. It's static unless it has the zero-point energies, of the guest and the gas alone. At a vacancy the guest may take the empty site or lie beside it, and the removed atom joins its own pure element (N₂ gas; body-centred cubic Ta), so those energies are lower in a crystal that is poor in that element, and the sites are not for one equilibrium. A binding energy is that gained when an interstitial guest meets a vacancy that is already there. A solubility is the guests per host atom in equilibrium with 1 bar of each named gas, for an ideal gas and guests that don't meet. Above about −2 it only says how far the guest's activity must fall for the solution to be dilute, and any compound that the guest forms with the host would cap it. Values at a temperature count the guest's own harmonic vibrations and its equivalent places, but not the host's vibrations, expansion, melting or changes of phase, which can be worth a decade or two. A relaxation volume is the defect's swelling of the crystal at a fixed shape: the rise in the cell's pressure times its volume, over the bulk modulus for an even scaling of the perfect crystal. A free crystal's can differ much where the crystal is anisotropic or its atoms shift under pressure, and a small one even in sign. The strain energy is roughly what the even swelling would release, and hasn't been taken off.", "known_errors": "We found no sound measurement for this sort of guest and host, so these values are unchecked. In tests, a still finer mesh moved solution and binding energies by up to 0.07 eV (6%) in eight cases, harder datasets at 600 eV by up to 0.04 eV (1%) in six, and a self-consistent density moved five solution energies by up to 0.03 eV (1%). Seventeen metals' vacancies were within 3% of a second program's. The fine mesh's own correction can be 0.6 eV (20 to 60%), so the other methods, which borrow it, aren't wholly independent. The cell's size wasn't tested. Relaxation volumes come from the coarse mesh, and were up to 12% off for five interstitials, and probably about 20% for copper's vacancy, though one doubtful test gave 50%.", "doubts": ["Some of these results are doubtful; see the notes after them."], "host": {"name": "θ-TaN", "structure": "WC type", "space_group": "P-6m2 (187)", "r²SCAN lattice constants, Å": [2.94, 2.94, 2.888], "r²SCAN bulk modulus, under a uniform stretch with no relaxation, GPa": 361, "supercell": "128 sites, about 12 Å or more from their images", "formation energy, eV per atom": {"r²SCAN": -1.31, "r²SCAN+rVV10": -1.39, "PBEsol": -1.33, "RPBE": -0.95}, "r²SCAN mean Bader charges, e": {"Ta": 1.62, "N": -1.62}}, "forms": {"as an interstitial": {"solution energy, eV": {"from I₂ gas": {"static": {"r²SCAN": 16.08, "r²SCAN+rVV10": 15.97, "PBEsol": 15.36, "RPBE": 15.4}, "with zero-point energies": {"r²SCAN": 16.13, "r²SCAN+rVV10": 16.02, "PBEsol": 15.4, "RPBE": 15.45}}, "from HI, leaving H₂": {"static": {"r²SCAN": 16.16, "r²SCAN+rVV10": 16.04, "PBEsol": 15.44, "RPBE": 15.44}, "with zero-point energies": {"r²SCAN": 16.2, "r²SCAN+rVV10": 16.08, "PBEsol": 15.49, "RPBE": 15.49}}}, "agreement": "r²SCAN, r²SCAN+rVV10, PBEsol and RPBE put the static solution energy from I₂ gas from 15.36 to 16.08 eV, a spread of 4% of r²SCAN's value.", "log₁₀ of the solubility in this form": {"under I₂": {"100 °C": {"r²SCAN": -222.9, "r²SCAN+rVV10": -221.5, "PBEsol": -213.1, "RPBE": -213.8}, "400 °C": {"r²SCAN": -125.9, "r²SCAN+rVV10": -125.1, "PBEsol": -120.5, "RPBE": -120.9}, "800 °C": {"r²SCAN": -80.9, "r²SCAN+rVV10": -80.4, "PBEsol": -77.5, "RPBE": -77.7}}, "under HI and H₂": {"100 °C": {"r²SCAN": -224.6, "r²SCAN+rVV10": -223.0, "PBEsol": -214.9, "RPBE": -215.0}, "400 °C": {"r²SCAN": -127.1, "r²SCAN+rVV10": -126.2, "PBEsol": -121.7, "RPBE": -121.7}, "800 °C": {"r²SCAN": -81.7, "r²SCAN+rVV10": -81.2, "PBEsol": -78.4, "RPBE": -78.4}}}, "r²SCAN's lowest form": {"form": "The guest is on a site of N, 0.06 Å from its centre. An atom of N (2.3 Å from the guest) lies off the sites, or shares one.", "guest's nearest atoms' distances, Å": {"N": [2.29, 2.93, 2.94, 2.94], "Ta": [2.42, 2.44, 2.46, 2.46, 2.53, 2.53]}, "guest's Bader charge, e": -0.46, "guest's Bader volume, Å³": 17.0, "quanta of the guest's vibrations, meV": [33, 35, 38], "relaxation volume, Å³": 31.3, "strain energy of the fixed cell, eV": 0.8, "atoms around the guest (x y z from it, Å)": "N -1.48 -0.85 -1.53; Ta 1.60 0.92 1.56; Ta 1.57 0.91 -1.64; Ta -1.70 0.91 1.53; Ta -0.06 -1.93 1.53; Ta -1.70 1.04 -1.57; Ta 0.05 -1.99 -1.57; N -0.05 -0.03 2.93; N 1.46 2.55 -0.03; N 2.94 -0.01 -0.03; N 1.45 -2.65 -0.01; N -1.57 2.58 -0.01; N 0.09 0.05 -3.09; N -1.52 -2.72 0.08; N -3.12 0.05 0.08"}}, "at the N vacancy": {"lone vacancy's formation energy, eV": {"r²SCAN": 5.13, "r²SCAN+rVV10": 5.33, "PBEsol": 5.05, "RPBE": 4.19}, "solution energy, with the making of the vacancy, eV": {"from I₂ gas": {"static": {"r²SCAN": 12.8, "r²SCAN+rVV10": 12.77, "PBEsol": 12.07, "RPBE": 11.91}, "with zero-point energies": {"r²SCAN": 12.85, "r²SCAN+rVV10": 12.82, "PBEsol": 12.12, "RPBE": 11.96}}, "from HI, leaving H₂": {"static": {"r²SCAN": 12.88, "r²SCAN+rVV10": 12.84, "PBEsol": 12.16, "RPBE": 11.95}, "with zero-point energies": {"r²SCAN": 12.93, "r²SCAN+rVV10": 12.88, "PBEsol": 12.2, "RPBE": 12.0}}}, "binding energy, eV": {"static": {"r²SCAN": 8.4, "r²SCAN+rVV10": 8.54, "PBEsol": 8.33, "RPBE": 7.68}, "with zero-point energies": {"r²SCAN": 8.4, "r²SCAN+rVV10": 8.53, "PBEsol": 8.33, "RPBE": 7.68}}, "agreement": "r²SCAN, r²SCAN+rVV10, PBEsol and RPBE put the static binding energy from 7.68 to 8.54 eV, a spread of 10% of r²SCAN's value.", "log₁₀ of the vacancies per host atom that would trap half of the guests": {"100 °C": {"r²SCAN": -113.0, "r²SCAN+rVV10": -114.8, "PBEsol": -112.0, "RPBE": -103.2}, "400 °C": {"r²SCAN": -62.4, "r²SCAN+rVV10": -63.4, "PBEsol": -61.9, "RPBE": -57.0}, "800 °C": {"r²SCAN": -39.0, "r²SCAN+rVV10": -39.6, "PBEsol": -38.6, "RPBE": -35.6}}, "in r²SCAN": {"form": "The guest is on a site of N, 0.0 Å from its centre.", "guest's nearest atoms' distances, Å": {"Ta": [2.46, 2.46, 2.46, 2.46, 2.46, 2.46], "N": [2.96, 2.96, 2.99, 2.99, 2.99, 2.99, 2.99, 2.99]}, "guest's Bader charge, e": -0.65, "guest's Bader volume, Å³": 17.6, "quanta of the guest's vibrations, meV": [35, 35, 39], "relaxation volume, Å³": 21.0, "strain energy of the fixed cell, eV": 0.36, "atoms around the guest (x y z from it, Å)": "Ta 1.64 0.95 1.57; Ta 1.64 0.95 -1.57; Ta -1.64 0.95 1.57; Ta -1.64 0.95 -1.57; Ta 0.00 -1.89 1.57; Ta 0.00 -1.89 -1.57; N 0.00 0.00 -2.96; N 0.00 0.00 2.96; N 1.47 -2.60 0.00; N -1.52 2.58 0.00; N -1.47 -2.60 0.00; N -2.99 0.02 0.00; N 1.52 2.58 0.00; N 2.99 0.02 0.00"}}, "at the Ta vacancy": {"lone vacancy's formation energy, eV": {"r²SCAN": 3.66, "r²SCAN+rVV10": 3.87, "PBEsol": 3.71, "RPBE": 3.04}, "solution energy, with the making of the vacancy, eV": {"from I₂ gas": {"static": {"r²SCAN": 9.29, "r²SCAN+rVV10": 9.07, "PBEsol": 8.15, "RPBE": 8.66}, "with zero-point energies": {"r²SCAN": 9.31, "r²SCAN+rVV10": 9.09, "PBEsol": 8.18, "RPBE": 8.68}}, "from HI, leaving H₂": {"static": {"r²SCAN": 9.37, "r²SCAN+rVV10": 9.13, "PBEsol": 8.24, "RPBE": 8.7}, "with zero-point energies": {"r²SCAN": 9.39, "r²SCAN+rVV10": 9.15, "PBEsol": 8.26, "RPBE": 8.72}}}, "binding energy, eV": {"static": {"r²SCAN": 10.45, "r²SCAN+rVV10": 10.78, "PBEsol": 10.91, "RPBE": 9.78}, "with zero-point energies": {"r²SCAN": 10.47, "r²SCAN+rVV10": 10.8, "PBEsol": 10.93, "RPBE": 9.81}}, "agreement": "r²SCAN, r²SCAN+rVV10, PBEsol and RPBE put the static binding energy from 9.78 to 10.91 eV, a spread of 11% of r²SCAN's value.", "log₁₀ of the vacancies per host atom that would trap half of the guests": {"100 °C": {"r²SCAN": -141.5, "r²SCAN+rVV10": -145.9, "PBEsol": -147.7, "RPBE": -132.5}, "400 °C": {"r²SCAN": -78.5, "r²SCAN+rVV10": -81.0, "PBEsol": -82.0, "RPBE": -73.5}, "800 °C": {"r²SCAN": -49.4, "r²SCAN+rVV10": -50.9, "PBEsol": -51.5, "RPBE": -46.2}}, "in r²SCAN": {"form": "The guest is on a site of Ta, 0.0 Å from its centre.", "guest's nearest atoms' distances, Å": {"N": [2.42, 2.42, 2.42, 2.42, 2.42, 2.42], "Ta": [2.88, 2.88, 2.97, 2.97, 2.97, 2.97, 2.97, 2.97]}, "guest's Bader charge, e": 0.44, "guest's Bader volume, Å³": 17.2, "quanta of the guest's vibrations, meV": [19, 20, 20], "relaxation volume, Å³": 7.6, "strain energy of the fixed cell, eV": 0.05, "atoms around the guest (x y z from it, Å)": "N -1.59 -0.92 -1.58; N -1.59 -0.92 1.58; N 1.59 -0.92 -1.58; N 1.59 -0.92 1.58; N 0.00 1.84 -1.58; N 0.00 1.84 1.58; Ta 0.00 0.00 -2.88; Ta 0.00 0.00 2.88; Ta 1.50 -2.56 0.00; Ta -1.47 2.58 0.00; Ta -1.50 -2.56 0.00; Ta -2.97 -0.02 0.00; Ta 1.47 2.58 0.00; Ta 2.97 -0.02 0.00"}}}, "notes_on_the_results": {"doubts": ["The fixed cell holds 0.80 eV of strain with the lowest interstitial, and in a larger one its energy would probably be lower by half of that or more.", "The fixed cell holds 0.36 eV of strain with the guest at the N vacancy, and in a larger one its energy would probably be lower by half of that or more."]}, "run_times": ["a perfect crystal, relaxed in r²SCAN in VASP, 3 runs (1 to 2 atoms): 60 to 240 s each on 32 vCPUs (AMD EPYC, Intel Xeon).", "a perfect crystal, relaxed in PBEsol in VASP, 2 runs (1 to 2 atoms): 65 to 66 s each on 32 vCPUs (AMD EPYC, Intel Xeon).", "a perfect crystal, relaxed in RPBE in VASP, 2 runs (1 to 2 atoms): 53 to 106 s each on 32 vCPUs (AMD EPYC).", "a perfect crystal, relaxed in r²SCAN+rVV10 in VASP, 2 runs (1 to 2 atoms): 73 to 127 s each on 32 vCPUs (AMD EPYC).", "a reference gas, relaxed in r²SCAN in VASP, with its vibrations, 4 runs (2 atoms): 191 to 381 s each on 16 vCPUs (AMD EPYC, Intel Xeon).", "a reference gas, relaxed in PBEsol in VASP, with its vibrations, 4 runs (2 atoms): 65 to 195 s each on 16 vCPUs (AMD EPYC).", "a reference gas, relaxed in RPBE in VASP, with its vibrations, 4 runs (2 atoms): 65 to 185 s each on 16 vCPUs (AMD EPYC).", "a reference gas, relaxed in r²SCAN+rVV10 in VASP, with its vibrations, 4 runs (2 atoms): 435 to 1,448 s each on 16 vCPUs (AMD EPYC, Intel Xeon).", "single points in r²SCAN and r²SCAN+rVV10 in VASP, with Bader charges by critic2, and r²SCAN's levels on the fine mesh, 10 runs (127 to 129 atoms): 1,807 to 9,267 s each on 32 vCPUs (AMD EPYC, Intel Xeon).", "a PBEsol single point in VASP, on the coarse mesh, 10 runs (127 to 129 atoms): 561 to 1,089 s each on 16 vCPUs (AMD EPYC, Intel Xeon).", "a RPBE single point in VASP, on the coarse mesh, 10 runs (127 to 129 atoms): 676 to 1,751 s each on 16 vCPUs (AMD EPYC, Intel Xeon).", "a search for forms and paths with the learned potential PET-OMat-S 1.0, which only proposes structures (129 atoms): 3,473 s on 8 vCPUs (AMD EPYC).", "a search for forms and paths with the learned potential PET-MAD-S 1.6, which only proposes structures (129 atoms): 3,308 s on 8 vCPUs (Intel Xeon).", "the choice of the next runs, with any further paths from the learned potential PET-OMat-S 1.0, 19 runs: 3 to 479 s each on 4 vCPUs (AMD EPYC, Intel Xeon).", "a r²SCAN single point in VASP, to screen a proposed structure, 87 runs (127 to 129 atoms): 344 to 1,231 s each on 16 vCPUs (AMD EPYC, Intel Xeon).", "a r²SCAN relaxation in VASP, with the guest's force constants, 4 runs (128 to 129 atoms): 1,795 to 3,459 s each on 32 vCPUs (AMD EPYC, Intel Xeon).", "a r²SCAN search for a saddle in VASP, with the guest's force constants and a descent to its ends, 8 runs (129 atoms): 3,474 to 11,943 s each on 32 vCPUs (AMD EPYC, Intel Xeon).", "a r²SCAN search for a saddle in VASP, from an elastic band, with the guest's force constants and a descent to its ends, 2 runs (129 atoms): 11,316 to 18,946 s each on 32 vCPUs (AMD EPYC).", "PBEsol single points in VASP, with and without spin, 4 runs (128 to 129 atoms): 2,180 to 2,486 s each on 16 vCPUs (AMD EPYC).", "a search for single sites' forms with the learned potential PET-MAD-S 1.6, which only proposes structures, 2 runs (127 atoms): 613 to 728 s each on 4 vCPUs (AMD EPYC).", "a search for single sites' forms with the learned potential PET-OMat-S 1.0, which only proposes structures, 2 runs (127 atoms): 407 to 592 s each on 4 vCPUs (AMD EPYC).", "a r²SCAN relaxation in VASP, 2 runs (127 atoms): 755 to 1,007 s each on 32 vCPUs (AMD EPYC, Intel Xeon).", "a search for the guest's forms at a vacancy with the learned potential PET-OMat-S 1.0, which only proposes structures, 4 runs (128 atoms): 94 to 151 s each on 8 vCPUs (AMD EPYC).", "a search for the guest's forms at a vacancy with the learned potential PET-MAD-S 1.6, which only proposes structures, 2 runs (128 atoms): 245 to 315 s each on 8 vCPUs (AMD EPYC)."]}